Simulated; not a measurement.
{"material": "Fm-3m PtIn₂(110) on F-43m BeSe(110)", "family": "metals on semiconductors and insulators", "design": {"substrate": "BeSe", "film": "PtIn2", "fit": 1}, "method": "One abrupt interface between two stoichiometric slabs in vacuum, at 0 K, with the film strained to the substrate. Each crystal was relaxed beforehand in r²SCAN+rVV10 in VASP. The learned potential PET-MAD ranked its faces and endings, and with D3 chose the arrangement, and but for a ferromagnet set the film's thinning and inner displacements and each slab's far face, which DFT holds as they are. r²SCAN+rVV10 in our DFT code (PAW, 480 eV, dipole correction) relaxed up to 6 Å on each side of the interface, and the same atoms of each slab alone, for up to three pairs of endings. The values are those of the pair with the highest work of separation less what its two cuts cost in the potential. Band edges are those of the unstrained bulk crystals in HSE06, plus any spin–orbit shift from r²SCAN in VASP, lined up by the atoms' potentials in each slab's middle, and followed to the interface along any field there.", "check_against_measurements": {"summary": "The barriers were compared with published measurements on 249 pairs, whatever face was measured and with a pair's two barriers related by its measured gap, and were 0.45 eV off for electrons and 0.53 for holes (root mean square), with the largest misses on wide gaps. Their differences between two substrates under one metal beat predicting none, though for electrons only narrowly without the gaps of over 5 eV, but those between two metals on one substrate didn't: they were 0.44 eV off against 0.38, though 70% of those measured at 0.2 eV or more had the right sign. The works were compared with those of 62 pairs, mostly from liquid drops on ceramics or glass and then raised by 28% (the median by which the solid metals' calculated surface energies exceed their liquids' measured surface tensions), and were 0.76 J/m² too high on average, most of all on nitrides, SiC and diamond, and their differences were worse than predicting none (1.04 against 0.54 J/m²). The dipole is unchecked. Where two metals' barriers were calculated to differ by 0.65 eV or more, the measured difference was typically a third of that, so a ranking of metals is the calculation's, and may not hold in real contacts. The 25 electron barriers that were calculated at 0.6 eV or less, with 1.5 eV or more for holes, were 0.5 eV too low on average. About a fifth of the library was added after this comparison: most of its magnets, ordered alloys and semimetals, every crystal of over 24 atoms, and those with Pr, Nd or a noble gas. Eleven electron barriers with those metals, seven of them Cr's, were then 0.77 eV off, or 0.43 without Cr on BN, which was 2.2 eV too low. Three more were stopped unfinished.", "properties": {"electron barrier": {"bar": "missed, with an error in a change of substrate of 0.63 eV, against a bar of 0.40 and 1.31 for predicting no change", "least_change_taken_as_resolved": "0.65 eV"}, "hole barrier": {"bar": "missed, with an error in a change of substrate of 0.80 eV, against a bar of 0.40 and 1.71 for predicting no change", "least_change_taken_as_resolved": "0.8 eV"}}, "failed": {"a barrier's change between two metals on one substrate": "an error of 0.44 eV, against a bar of 0.40 and 0.38 for predicting no change", "work of separation": "an error in a change of 1.04 J/m², against a bar of 0.45 and 0.54 for predicting no change"}}, "known_limit": "Against measurements of liquid metals on crystals with a gap, this method's works of separation did worse than predicting no change. They are those of ideal, clean faces, and can be many times the measured ones, above all on diamond, SiC and nitrides. Our DFT code often warns that a k-mesh, which is shifted off Γ, lacks the crystal's symmetry. For 107 bulk crystals with that warning, the HSE06 gaps were within 0.1 eV of VASP's. Its effect on the slabs is untested.", "warnings": ["Nothing tests whether the two crystals would react, or whether this interface could be grown. Other faces, endings or oxygen contents can give very different values."], "substrate": {"formula": "BeSe", "space_group": "F-43m", "lattice_lengths_A": [5.156, 5.156, 5.156], "face": "(110)", "cells_in_the_ending": 1, "outer_planes_before_relaxing": "BeSe, BeSe at 1.8 Å", "hse06_gap_eV": 3.34, "spin_orbit_coupling_included": true, "bare_ionisation_energy_eV": 6.39, "bare_electron_affinity_eV": 3.05}, "film": {"formula": "PtIn2", "space_group": "Fm-3m", "lattice_lengths_A": [6.387, 6.387, 6.387], "face": "(110)", "cells_in_the_ending": 1, "outer_planes_before_relaxing": "PtIn₂, PtIn₂ at 2.3 Å", "bare_work_function_eV": 4.49}, "fit": "2 cells of PtIn₂(110) on 3 of BeSe(110), with [001] along [1-1-2], in 56.4 Å² and 96 atoms; the film is strained by −1.1% and −1.1% in the plane and +1.5% along its normal", "values": {"electron_barrier_eV": 1.33, "hole_barrier_eV": 2.01, "work_of_separation_J_per_m2": 0.48, "shortest_distance_across_A": 2.46, "interface_dipole_eV": 0.11}, "standard_errors": {}, "definitions": {"electron_barrier_eV": "The substrate's conduction edge less the Fermi level.", "hole_barrier_eV": "The Fermi level less the substrate's valence edge.", "work_of_separation_J_per_m2": "The energy to part the interface into two relaxed slabs, with the film still strained.", "shortest_distance_across_A": "The shortest distance between an atom of the substrate and one of the film.", "interface_dipole_eV": "How far joining raises the film's levels against the substrate's, from where a common vacuum level puts them."}, "search": ["the learned potential PET-MAD, with D3's dispersion, relaxed 32 placings, and has a work of separation of 0.63 J/m² for this one", "BeSe ends, before relaxing and in one cell of its face, in BeSe, BeSe at 1.8 Å", "PtIn₂ ends, before relaxing and in one cell of its face, in PtIn₂, PtIn₂ at 2.3 Å"], "other_endings": [], "bonding": "shortest distance across 2.46 Å (Pt–Be, the film's atom first); contacts within 1.17 times their covalent radii and 0.7 Å of both atoms' shortest: Pt–Be 1.8 per nm² at 2.46 Å, In–Be 1.8 per nm² at 2.58 Å, Pt–Se 1.8 per nm² at 2.63 Å, In–Se 3.5 per nm² at 2.77–2.88 Å", "structure": {"cell_A": [[3.645, 5.156, 0.0], [-7.291, 5.156, 0.0], [0.0, 0.0, 44.8]], "symbols": "Be Se Be Se Be Se Be Se Be Se Be Se Be Se Be Se Be Se Be Se Be Se Be Se Be Se Be Se Be Se Be Se Be Se Be Se Be Se Be Se Be Se Be Se Be Se Be Se Be Se Be Se Be Se Be Se Be Se Be Se Pt In In Pt In In Pt In In Pt In In Pt In In Pt In In Pt In In Pt In In Pt In In Pt In In Pt In In Pt In In", "substrate_atoms": 60, "positions_from_the_learned_potential_A": [[-1.82, 7.36, 7.79], [-3.64, 6.36, 7.24], [-3.64, 5.17, 9.12], [-5.47, 3.87, 9.18], [-1.82, 7.73, 11.01], [-3.64, 6.44, 10.99], [-3.65, 5.16, 12.81], [-5.47, 3.87, 12.81], [-1.82, 7.73, 14.63], [-3.65, 6.44, 14.63], [-3.65, 5.16, 16.46], [-5.47, 3.87, 16.46], [-1.82, 7.73, 18.28], [-3.65, 6.44, 18.28], [-3.64, 5.15, 20.05], [-5.47, 3.87, 20.11], [-1.79, 7.72, 21.9], [-3.65, 6.48, 21.86], [-3.66, 4.9, 23.27], [-1.83, 9.01, 23.73], [-5.47, 7.36, 7.79], [0.0, 1.21, 7.24], [0.0, 0.01, 9.12], [1.82, 3.87, 9.18], [-5.47, 7.73, 11.01], [0.0, 1.28, 10.99], [-7.29, 5.16, 12.81], [1.82, 3.87, 12.81], [1.82, 2.58, 14.63], [0.0, 1.29, 14.63], [0.0, 0.0, 16.46], [1.82, 3.87, 16.46], [-5.47, 7.73, 18.28], [0.0, 1.29, 18.28], [3.64, 5.16, 20.08], [1.81, 3.88, 20.07], [1.78, 2.54, 21.8], [-0.03, 1.3, 21.91], [-3.69, 10.24, 23.61], [1.86, 3.76, 23.64], [-1.82, 2.21, 7.79], [0.0, 6.36, 7.24], [0.0, 5.17, 9.12], [-1.82, 3.87, 9.18], [-1.82, 2.57, 11.01], [0.0, 6.44, 10.99], [0.0, 5.16, 12.81], [-1.82, 3.87, 12.81], [-1.82, 2.58, 14.63], [0.0, 6.44, 14.63], [0.0, 5.16, 16.46], [-1.82, 3.87, 16.46], [-1.82, 2.58, 18.28], [0.0, 6.44, 18.28], [0.0, 5.18, 20.11], [-1.82, 3.88, 20.1], [-1.84, 2.59, 21.9], [0.02, 6.44, 22.0], [0.17, 5.15, 23.85], [-1.82, 3.92, 23.74], [-2.13, 4.24, 37.42], [0.59, 4.23, 37.56], [-1.21, 1.68, 37.56], [1.51, 5.53, 35.25], [-3.04, 2.96, 35.22], [-1.23, 5.52, 35.22], [-2.14, 4.24, 32.95], [0.61, 4.26, 32.95], [-1.24, 1.65, 32.95], [1.49, 5.52, 30.68], [-3.03, 2.97, 30.66], [-1.25, 5.5, 30.66], [-2.14, 4.22, 28.35], [0.61, 4.24, 28.38], [-1.27, 1.61, 28.4], [1.4, 5.49, 25.96], [-2.99, 2.9, 26.13], [-1.25, 5.63, 26.25], [-5.78, 6.82, 37.42], [-3.05, 6.81, 37.56], [-4.86, 4.25, 37.56], [-2.14, 8.11, 35.25], [-6.69, 5.54, 35.22], [-4.88, 8.1, 35.22], [-5.78, 6.82, 32.95], [-3.03, 6.84, 32.95], [-4.88, 4.22, 32.95], [-2.13, 8.12, 30.71], [-6.69, 5.55, 30.68], [-4.88, 8.09, 30.67], [-5.8, 6.8, 28.39], [-3.01, 6.87, 28.43], [-4.89, 4.25, 28.42], [-2.08, 8.18, 26.16], [-6.8, 5.71, 26.12], [-4.77, 8.08, 26.22]], "relaxed_positions_A": [[-1.82, 7.36, 7.79], [-3.64, 6.36, 7.24], [-3.64, 5.17, 9.12], [-5.47, 3.87, 9.18], [-1.82, 7.73, 11.01], [-3.64, 6.44, 10.99], [-3.65, 5.16, 12.81], [-5.47, 3.87, 12.81], [-1.82, 7.73, 14.63], [-3.65, 6.44, 14.63], [-3.65, 5.16, 16.46], [-5.47, 3.87, 16.46], [-1.82, 7.73, 18.28], [-3.65, 6.44, 18.28], [-3.63, 5.13, 20.06], [-5.46, 3.85, 20.1], [-1.77, 7.71, 21.93], [-3.62, 6.46, 21.86], [-3.63, 4.9, 23.31], [-1.82, 9.03, 23.72], [-5.47, 7.36, 7.79], [0.0, 1.21, 7.24], [0.0, 0.01, 9.12], [1.82, 3.87, 9.18], [-5.47, 7.73, 11.01], [0.0, 1.28, 10.99], [-7.29, 5.16, 12.81], [1.82, 3.87, 12.81], [1.82, 2.58, 14.63], [0.0, 1.29, 14.63], [0.0, 0.0, 16.46], [1.82, 3.87, 16.46], [-5.47, 7.73, 18.28], [0.0, 1.29, 18.28], [3.64, 5.14, 20.09], [1.82, 3.87, 20.07], [1.8, 2.52, 21.82], [-0.02, 1.28, 21.9], [-3.7, 10.27, 23.67], [1.86, 3.75, 23.61], [-1.82, 2.21, 7.79], [0.0, 6.36, 7.24], [0.0, 5.17, 9.12], [-1.82, 3.87, 9.18], [-1.82, 2.57, 11.01], [0.0, 6.44, 10.99], [0.0, 5.16, 12.81], [-1.82, 3.87, 12.81], [-1.82, 2.58, 14.63], [0.0, 6.44, 14.63], [0.0, 5.16, 16.46], [-1.82, 3.87, 16.46], [-1.82, 2.58, 18.28], [0.0, 6.44, 18.28], [0.01, 5.17, 20.13], [-1.81, 3.86, 20.1], [-1.82, 2.56, 21.91], [0.03, 6.41, 22.02], [0.18, 5.12, 23.93], [-1.8, 3.88, 23.75], [-2.15, 4.28, 37.49], [0.57, 4.27, 37.62], [-1.23, 1.71, 37.62], [1.49, 5.57, 35.31], [-3.06, 3.0, 35.28], [-1.25, 5.56, 35.28], [-2.16, 4.28, 33.02], [0.59, 4.29, 33.02], [-1.26, 1.68, 33.02], [1.49, 5.56, 30.74], [-3.04, 3.02, 30.7], [-1.25, 5.53, 30.72], [-2.15, 4.28, 28.4], [0.61, 4.3, 28.42], [-1.27, 1.64, 28.47], [1.35, 5.55, 26.06], [-3.03, 2.97, 26.19], [-1.3, 5.66, 26.25], [-5.8, 6.86, 37.49], [-3.07, 6.84, 37.62], [-4.88, 4.29, 37.62], [-2.16, 8.14, 35.31], [-6.71, 5.57, 35.28], [-4.9, 8.14, 35.28], [-5.8, 6.86, 33.02], [-3.05, 6.87, 33.02], [-4.9, 4.26, 33.02], [-2.14, 8.15, 30.76], [-6.69, 5.59, 30.73], [-4.9, 8.1, 30.71], [-5.81, 6.85, 28.4], [-3.03, 6.91, 28.47], [-4.92, 4.27, 28.46], [-2.13, 8.21, 26.2], [-6.84, 5.75, 26.13], [-4.82, 8.08, 26.19]], "largest_force_eV_per_A": 0.022}, "run_times": ["structure search with the learned potential PET-MAD and D3 (96 atoms): 221 s on 16 vCPUs (AMD EPYC).", "r²SCAN+rVV10 potentials and edges of a bulk crystal in our DFT code (2 atoms): 5 s on 16 vCPUs (Intel Xeon).", "HSE06 band edges of a bulk crystal in our DFT code (2 atoms): 9 s on 16 vCPUs (AMD EPYC).", "r²SCAN+rVV10 relaxation of a slab in our DFT code, 3 runs (36 to 96 atoms): 38 to 214 s each on 16 vCPUs (AMD EPYC, Intel Xeon).", "r²SCAN+rVV10 single point of a slab in our DFT code, 3 runs (36 to 96 atoms): 41 to 184 s each on 16 vCPUs (AMD EPYC, Intel Xeon)."]}